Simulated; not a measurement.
{"formula": "Fr3RbHg2F9", "space_group": "P-3m1", "property": "band gap", "method": {"name": "HSE06, without phonons or spin–orbit coupling", "program": "dft", "known_error": "In our tests HSE06 and r²SCAN disagreed on which magnets are half-metals, as on Co₂MnSi and Co₂FeSi, and we have no test of one spin's gap against measurement."}, "notes": ["HSE06 exaggerates a metal's splitting of the spins, and can make a half-metal of one that really has no such gap, or no moments.", "The calculation keeps the crystal's symmetry, so it could miss a gap that needs orbitals or charges to order, or atoms to pair.", "The remaining notes are on the crystal's structure and ground state.", "Nearly all the compounds of Fr from which the hull is built are copies of like elements' compounds, so a missing competing phase is likelier than usual.", "Without a U, r²SCAN can turn an insulating oxide or halide with moments into a metal.", "r²SCAN can give a metal moments that are too large, or that the real one lacks, and can choose the wrong order."], "caution": "The crystal's structure or ground state is in some doubt; see the notes after the results.", "structure": {"cell": {"a": 6.67, "c": 8.252}, "sites": [["Fr", "1a", 0, 0, 0], ["Fr", "2d", "1/3", "2/3", 0.3413], ["Rb", "1b", 0, 0, 0.5], ["Hg", "2d", "1/3", "2/3", 0.8513], ["F", "3e", 0.5, 0, 0], ["F", "6i", 0.1791, 0.8209, 0.6972]], "relaxed_in": "r²SCAN", "starting_structure": "a guess, made by putting other elements into another crystal's structure, with its cell estimated from like compounds, by learned potentials and a fit to DFT's volumes"}, "values": {"band_gap_eV": 0.0, "gap_of_one_spin_eV": 4.32, "sizes_of_the_largest_moments_within_atomic_spheres_μB": {"Hg": 0.16, "F": 0.12}}, "ground_state": {"method": "r²SCAN", "program": "dft", "energy_above_hull_meV_per_atom": 9, "band_gap_eV": 0.0, "band_gap_with_spin_orbit_eV": 0.0, "magnetic_order": "ferromagnetic", "kind_of_order_is_decided_in_this_method": false}, "notes_on_the_results": {"notes": ["It is a half-metal in HSE06: the majority spin has a gap of 4.32 eV, with the Fermi level about 0.7 eV above the gap's lower edge.", "In r²SCAN it is a half-metal too.", "The remaining notes are on the crystal's structure and ground state.", "The magnetic order is undecided, since the lowest states are too close to rank with confidence.", "The Hg ions lie on a symmetry axis and, by a rough count from the net moment, may have their d level partly filled, and no run started from a Jahn–Teller distortion that alternates from ion to ion. So r²SCAN could have missed a gap that needs such a distortion, or an order of the orbitals or charges.", "The ground state's Fermi level lies about 0.2 eV below a gap of about 2.6 eV, with 1 hole between them for every 15 atoms."]}, "run_times": {"this_property": ["HSE06 single point with band energies (15 atoms, 18 k-points, bands at 5 k-points, spin-polarised): 36 s on 32 vCPUs (Intel Xeon)."]}}